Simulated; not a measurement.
{"series": "Reactions of Ir(acac)(CO)2 in the gas: exchange at Ir–acac", "what_changes": "the other molecule", "about": "These values are gathered from the members' own records, and the series may have further members that aren't given here. A pair of members is compared in the methods that have both. The methods disagree on it if two put it in opposite orders, each by more than any stated margin, and it's otherwise too close to tell if one is within that margin. Signs are counted likewise. A percentage is null where the mean size is within the margin. Agreement between methods doesn't show that they're right.", "quantities": [{"quantity": "the reaction's enthalpy at 298 K, in kJ/mol", "methods_and_checks": ["Single points in def2-TZVPD in PySCF, on ωB97X-D3(BJ) structures (or in a few cases ωB97X-V's) that the learned potential OrbMol-v2 proposed, with harmonic thermal terms. Each is one reaction of free molecules in the gas, which was listed by rule, and the pair may react faster in another way. Against measurements on small molecules, ωB97M-V missed three of our five marks. Its reaction enthalpies are off by 7 kJ/mol on average (8%) in 27 cases with no transition metal, which passed, and by 20 (24%) in 14 with one, which missed. Its 16 rates of abstraction are off threefold on average, which passed. Its 12 other rates are off twentyfold, and their changes between like cases by 106%, which missed. The worst are its only two of transition metals: Ti(NMe2)4 with NH3 is ten million times too slow, for no known reason, and Fe(CO)4 with H2, which changes spin, 20,000 times too fast. Its 20 activation energies are off by 7 kJ/mol (42%), which missed. In that order CCSD(T), which lacks that Ti case, is off by 6%, 16%, elevenfold, eightfold and 21%. Four more cases have no calculated rate. Nearly all the rates are of silanes and germanes, and none is of Mo, W, Ru, Rh or Ir, nor of an exchange between centres, a silylation, an addition to an oxo or a transfer of O."], "members": [{"member": "Ir(acac)(CO)2 + (CH3)2NNH2 → Ir(CH3N(CH3)NH)(CO)2 + Hacac (acac is acetylacetonate, C5H7O2)", "ωB97M-V": 66.9, "PW6B95-D3(BJ)": 64.2, "PBE0-D3(BJ)": 58.9, "r²SCAN-D4": 60.1}, {"member": "Ir(acac)(CO)2 + (CH3)3CNH2 → Ir((CH3)3CNH)(CO)2 + Hacac (acac is acetylacetonate, C5H7O2)", "ωB97M-V": 128.9, "PW6B95-D3(BJ)": 120.7, "PBE0-D3(BJ)": 114.0, "r²SCAN-D4": 116.0}, {"member": "Ir(acac)(CO)2 + Al(C2H5)3 → Ir(C2H5)(CO)2 + Al(C2H5)2(acac) (acac is acetylacetonate, C5H7O2)", "note": "Its own record has doubts.", "ωB97M-V": -102.4, "PW6B95-D3(BJ)": -104.2, "PBE0-D3(BJ)": -99.6, "r²SCAN-D4": -99.2}, {"member": "Ir(acac)(CO)2 + Al(CH3)2Cl → IrCl(CO)2 + Al(acac)(CH3)2 (acac is acetylacetonate, C5H7O2)", "note": "Its own record has doubts.", "ωB97M-V": -6.0, "PW6B95-D3(BJ)": -12.0, "PBE0-D3(BJ)": -9.5, "r²SCAN-D4": -11.1}, {"member": "Ir(acac)(CO)2 + Al(CH3)3 → Ir(CH3)(CO)2 + Al(acac)(CH3)2 (acac is acetylacetonate, C5H7O2)", "note": "Its own record has doubts.", "ωB97M-V": -27.3, "PW6B95-D3(BJ)": -29.2, "PBE0-D3(BJ)": -26.4, "r²SCAN-D4": -26.4}, {"member": "Ir(acac)(CO)2 + Al(N(CH3)2)3 → Ir(N(CH3)2)(CO)2 + Al(N(CH3)2)2(acac) (acac is acetylacetonate, C5H7O2)", "note": "Its own record has doubts.", "ωB97M-V": -36.0, "PW6B95-D3(BJ)": -46.4, "PBE0-D3(BJ)": -48.1, "r²SCAN-D4": -55.2}, {"member": "Ir(acac)(CO)2 + AlCl3 → IrCl(CO)2 + Al(acac)Cl2 (acac is acetylacetonate, C5H7O2)", "note": "Its own record has doubts.", "ωB97M-V": -49.3, "PW6B95-D3(BJ)": -55.3, "PBE0-D3(BJ)": -53.8, "r²SCAN-D4": -54.1}, {"member": "Ir(acac)(CO)2 + AlH(CH3)2 → IrH(CO)2 + Al(acac)(CH3)2 (acac is acetylacetonate, C5H7O2)", "note": "Its own record has doubts.", "ωB97M-V": -74.0, "PW6B95-D3(BJ)": -78.1, "PBE0-D3(BJ)": -72.3, "r²SCAN-D4": -71.1}, {"member": "Ir(acac)(CO)2 + AlH3 → IrH(CO)2 + AlH2(acac) (acac is acetylacetonate, C5H7O2)", "note": "Its own record has doubts.", "ωB97M-V": -73.0, "PW6B95-D3(BJ)": -78.9, "PBE0-D3(BJ)": -73.0, "r²SCAN-D4": -71.8}, {"member": "Ir(acac)(CO)2 + AlI3 → IrI(CO)2 + Al(acac)I2 (acac is acetylacetonate, C5H7O2)", "note": "Its own record has doubts.", "ωB97M-V": -72.6, "PW6B95-D3(BJ)": -74.6, "PBE0-D3(BJ)": -71.8, "r²SCAN-D4": -73.3}, {"member": "Ir(acac)(CO)2 + BCl3 → IrCl(CO)2 + BCl2OC(CH3)(CHC(CH3)(O)) (acac is acetylacetonate, C5H7O2)", "note": "Its own record has doubts.", "ωB97M-V": -10.1, "PW6B95-D3(BJ)": -10.9, "PBE0-D3(BJ)": -13.0, "r²SCAN-D4": -7.5}, {"member": "Ir(acac)(CO)2 + BH3 → IrH(CO)2 + BH2OC(CH3)(CHC(CH3)(O)) (acac is acetylacetonate, C5H7O2)", "note": "Its own record has doubts.", "ωB97M-V": 8.6, "PW6B95-D3(BJ)": -0.6, "PBE0-D3(BJ)": 1.7, "r²SCAN-D4": 12.9}, {"member": "Ir(acac)(CO)2 + CH3CH(CH3)OH → Ir(CH3CH(CH3)O)(CO)2 + Hacac (acac is acetylacetonate, C5H7O2)", "ωB97M-V": 142.7, "PW6B95-D3(BJ)": 135.8, "PBE0-D3(BJ)": 130.8, "r²SCAN-D4": 126.2}, {"member": "Ir(acac)(CO)2 + CH3OH → Ir(CH3O)(CO)2 + Hacac (acac is acetylacetonate, C5H7O2)", "ωB97M-V": 148.5, "PW6B95-D3(BJ)": 141.2, "PBE0-D3(BJ)": 136.5, "r²SCAN-D4": 131.8}, {"member": "Ir(acac)(CO)2 + CH3SH → Ir(CH3S)(CO)2 + Hacac (acac is acetylacetonate, C5H7O2)", "note": "Its own record has doubts.", "ωB97M-V": 98.5, "PW6B95-D3(BJ)": 93.8, "PBE0-D3(BJ)": 88.9, "r²SCAN-D4": 100.0}, {"member": "Ir(acac)(CO)2 + GeH4 → IrH(CO)2 + GeH3OC(CH3)(CHC(CH3)(O)) (acac is acetylacetonate, C5H7O2)", "ωB97M-V": 201.4, "PW6B95-D3(BJ)": 199.8, "PBE0-D3(BJ)": 205.9, "r²SCAN-D4": 216.1}, {"member": "Ir(acac)(CO)2 + H2O2 → Ir(OOH)(CO)2 + Hacac (acac is acetylacetonate, C5H7O2)", "note": "Its own record has doubts.", "ωB97M-V": 103.3, "PW6B95-D3(BJ)": 100.6, "PBE0-D3(BJ)": 100.7, "r²SCAN-D4": 92.3}, {"member": "Ir(acac)(CO)2 + HBr → IrBr(CO)2 + Hacac (acac is acetylacetonate, C5H7O2)", "ωB97M-V": 72.7, "PW6B95-D3(BJ)": 66.0, "PBE0-D3(BJ)": 60.8, "r²SCAN-D4": 68.8}, {"member": "Ir(acac)(CO)2 + HCOOH → Ir(HCOO)(CO)2 + Hacac (acac is acetylacetonate, C5H7O2)", "note": "Its own record has doubts.", "ωB97M-V": 48.8, "PW6B95-D3(BJ)": 49.7, "PBE0-D3(BJ)": 50.5, "r²SCAN-D4": 50.3}, {"member": "Ir(acac)(CO)2 + HCl → IrCl(CO)2 + Hacac (acac is acetylacetonate, C5H7O2)", "ωB97M-V": 86.8, "PW6B95-D3(BJ)": 81.1, "PBE0-D3(BJ)": 75.9, "r²SCAN-D4": 81.4}, {"member": "Ir(acac)(CO)2 + HI → IrI(CO)2 + Hacac (acac is acetylacetonate, C5H7O2)", "ωB97M-V": 67.2, "PW6B95-D3(BJ)": 58.3, "PBE0-D3(BJ)": 52.9, "r²SCAN-D4": 63.2}, {"member": "Ir(acac)(CO)2 + HN(CH3)2 → Ir(N(CH3)2)(CO)2 + Hacac (acac is acetylacetonate, C5H7O2)", "note": "Its own record has doubts.", "ωB97M-V": 128.5, "PW6B95-D3(BJ)": 120.2, "PBE0-D3(BJ)": 112.6, "r²SCAN-D4": 111.7}, {"member": "Ir(acac)(CO)2 + N2H4 → Ir(NH2NH)(CO)2 + Hacac (acac is acetylacetonate, C5H7O2)", "ωB97M-V": 76.5, "PW6B95-D3(BJ)": 73.0, "PBE0-D3(BJ)": 68.0, "r²SCAN-D4": 69.6}, {"member": "Ir(acac)(CO)2 + PH3 → Ir(PH2)(CO)2 + Hacac (acac is acetylacetonate, C5H7O2)", "ωB97M-V": 147.2, "PW6B95-D3(BJ)": 135.9, "PBE0-D3(BJ)": 127.5, "r²SCAN-D4": 135.6}, {"member": "Ir(acac)(CO)2 + Si2Cl6 → Ir(SiCl3)(CO)2 + SiCl3OC(CH3)(CHC(CH3)(O)) (acac is acetylacetonate, C5H7O2)", "note": "Its own record has doubts.", "ωB97M-V": 25.6, "PW6B95-D3(BJ)": 31.0, "PBE0-D3(BJ)": 45.2, "r²SCAN-D4": 49.8}, {"member": "Ir(acac)(CO)2 + Si2H6 → Ir(SiH3)(CO)2 + SiH3OC(CH3)(CHC(CH3)(O)) (acac is acetylacetonate, C5H7O2)", "ωB97M-V": 84.8, "PW6B95-D3(BJ)": 83.1, "PBE0-D3(BJ)": 97.2, "r²SCAN-D4": 102.2}, {"member": "Ir(acac)(CO)2 + Si2H6 → IrH(CO)2 + CH3C(O)CHC(CH3)OSiH2SiH3 (acac is acetylacetonate, C5H7O2)", "ωB97M-V": 148.1, "PW6B95-D3(BJ)": 146.6, "PBE0-D3(BJ)": 155.2, "r²SCAN-D4": 165.2}, {"member": "Ir(acac)(CO)2 + SiCl4 → IrCl(CO)2 + SiCl3OC(CH3)(CHC(CH3)(O)) (acac is acetylacetonate, C5H7O2)", "ωB97M-V": 105.5, "PW6B95-D3(BJ)": 100.0, "PBE0-D3(BJ)": 103.8, "r²SCAN-D4": 105.7}, {"member": "Ir(acac)(CO)2 + SiH(CH3)3 → IrH(CO)2 + Si(CH3)3(OC(CH3)(CHC(CH3)(O))) (acac is acetylacetonate, C5H7O2)", "ωB97M-V": 130.0, "PW6B95-D3(BJ)": 130.1, "PBE0-D3(BJ)": 135.6, "r²SCAN-D4": 145.3}, {"member": "Ir(acac)(CO)2 + SiH2Cl2 → Ir(SiHCl2)(CO)2 + Hacac (acac is acetylacetonate, C5H7O2)", "note": "Its own record has doubts.", "ωB97M-V": 103.2, "PW6B95-D3(BJ)": 100.6, "PBE0-D3(BJ)": 97.0, "r²SCAN-D4": 114.7}, {"member": "Ir(acac)(CO)2 + SiH2Cl2 → IrCl(CO)2 + SiH2ClOC(CH3)(CHC(CH3)(O)) (acac is acetylacetonate, C5H7O2)", "ωB97M-V": 100.3, "PW6B95-D3(BJ)": 94.6, "PBE0-D3(BJ)": 98.2, "r²SCAN-D4": 100.7}, {"member": "Ir(acac)(CO)2 + SiH2Cl2 → IrH(CO)2 + SiHCl2OC(CH3)(CHC(CH3)(O)) (acac is acetylacetonate, C5H7O2)", "ωB97M-V": 107.5, "PW6B95-D3(BJ)": 105.9, "PBE0-D3(BJ)": 112.4, "r²SCAN-D4": 119.1}, {"member": "Ir(acac)(CO)2 + SiH2I2 → IrI(CO)2 + SiH2IOC(CH3)(CHC(CH3)(O)) (acac is acetylacetonate, C5H7O2)", "ωB97M-V": 64.3, "PW6B95-D3(BJ)": 59.5, "PBE0-D3(BJ)": 64.7, "r²SCAN-D4": 66.2}, {"member": "Ir(acac)(CO)2 + SiH3N(CH3)2 → Ir(N(CH3)2)(CO)2 + SiH3OC(CH3)(CHC(CH3)(O)) (acac is acetylacetonate, C5H7O2)", "note": "Its own record has doubts.", "ωB97M-V": 133.0, "PW6B95-D3(BJ)": 123.3, "PBE0-D3(BJ)": 125.5, "r²SCAN-D4": 123.1}, {"member": "Ir(acac)(CO)2 + SiH4 → Ir(SiH3)(CO)2 + Hacac (acac is acetylacetonate, C5H7O2)", "ωB97M-V": 133.5, "PW6B95-D3(BJ)": 124.7, "PBE0-D3(BJ)": 120.1, "r²SCAN-D4": 134.0}, {"member": "Ir(acac)(CO)2 + SiHCl3 → Ir(SiCl3)(CO)2 + Hacac (acac is acetylacetonate, C5H7O2)", "note": "Its own record has doubts.", "ωB97M-V": 102.0, "PW6B95-D3(BJ)": 99.2, "PBE0-D3(BJ)": 96.3, "r²SCAN-D4": 114.8}, {"member": "Ir(acac)(CO)2 + TiCl4 → IrCl(CO)2 + Ti(acac)Cl3 (acac is acetylacetonate, C5H7O2)", "ωB97M-V": 58.2, "PW6B95-D3(BJ)": 53.3, "PBE0-D3(BJ)": 54.7, "r²SCAN-D4": 56.0}, {"member": "Ir(acac)(CO)2 + Zn(C2H5)2 → Ir(C2H5)(CO)2 + Zn(C2H5)(acac) (acac is acetylacetonate, C5H7O2)", "note": "Its own record has doubts.", "ωB97M-V": 18.6, "PW6B95-D3(BJ)": 17.7, "PBE0-D3(BJ)": 19.2, "r²SCAN-D4": 23.3}], "agreement": {"margin": 4.0, "all methods": {"on_each_member's_sign": {"agree": 37, "disagree": 0, "too_close_to_tell": 1}, "on_each_pair's_order": {"agree": 639, "disagree": 14, "too_close_to_tell": 50}}, "PW6B95-D3(BJ) against ωB97M-V": {"on_each_member's_sign": {"agree": 37, "disagree": 0, "too_close_to_tell": 1}, "on_each_pair's_order": {"agree": 667, "disagree": 0, "too_close_to_tell": 36}, "mean_difference": -4.49, "mean_absolute_difference_as_percent_of_the_mean_size": 5.6, "mean_absolute_difference_in_changes_between_members_as_percent_of_their_mean_size": 4.7}, "PBE0-D3(BJ) against ωB97M-V": {"on_each_member's_sign": {"agree": 37, "disagree": 0, "too_close_to_tell": 1}, "on_each_pair's_order": {"agree": 656, "disagree": 3, "too_close_to_tell": 44}, "mean_difference": -3.87, "mean_absolute_difference_as_percent_of_the_mean_size": 8.3, "mean_absolute_difference_in_changes_between_members_as_percent_of_their_mean_size": 10.9}, "r²SCAN-D4 against ωB97M-V": {"on_each_member's_sign": {"agree": 38, "disagree": 0}, "on_each_pair's_order": {"agree": 650, "disagree": 7, "too_close_to_tell": 46}, "mean_difference": -0.105, "mean_absolute_difference_as_percent_of_the_mean_size": 9.3, "mean_absolute_difference_in_changes_between_members_as_percent_of_their_mean_size": 13.9}}}, {"quantity": "the enthalpy of the fastest path's highest saddle over the free reactants at 298 K, in kJ/mol", "methods_and_checks": ["Single points in def2-TZVPD in PySCF, on ωB97X-D3(BJ) structures (or in a few cases ωB97X-V's) that the learned potential OrbMol-v2 proposed, with harmonic thermal terms. Each is one reaction of free molecules in the gas, which was listed by rule, and the pair may react faster in another way. Against measurements on small molecules, ωB97M-V missed three of our five marks. Its reaction enthalpies are off by 7 kJ/mol on average (8%) in 27 cases with no transition metal, which passed, and by 20 (24%) in 14 with one, which missed. Its 16 rates of abstraction are off threefold on average, which passed. Its 12 other rates are off twentyfold, and their changes between like cases by 106%, which missed. The worst are its only two of transition metals: Ti(NMe2)4 with NH3 is ten million times too slow, for no known reason, and Fe(CO)4 with H2, which changes spin, 20,000 times too fast. Its 20 activation energies are off by 7 kJ/mol (42%), which missed. In that order CCSD(T), which lacks that Ti case, is off by 6%, 16%, elevenfold, eightfold and 21%. Four more cases have no calculated rate. Nearly all the rates are of silanes and germanes, and none is of Mo, W, Ru, Rh or Ir, nor of an exchange between centres, a silylation, an addition to an oxo or a transfer of O."], "members": [{"member": "Ir(acac)(CO)2 + (CH3)2NNH2 → Ir(CH3N(CH3)NH)(CO)2 + Hacac (acac is acetylacetonate, C5H7O2)", "ωB97M-V": 55.8, "PW6B95-D3(BJ)": 61.7, "PBE0-D3(BJ)": 57.1, "r²SCAN-D4": 52.6}, {"member": "Ir(acac)(CO)2 + Al(C2H5)3 → Ir(C2H5)(CO)2 + Al(C2H5)2(acac) (acac is acetylacetonate, C5H7O2)", "note": "Its own record has doubts.", "ωB97M-V": -20.0, "PW6B95-D3(BJ)": -15.1, "PBE0-D3(BJ)": -12.6, "r²SCAN-D4": -14.1}, {"member": "Ir(acac)(CO)2 + Al(CH3)2Cl → IrCl(CO)2 + Al(acac)(CH3)2 (acac is acetylacetonate, C5H7O2)", "note": "Its own record has doubts.", "ωB97M-V": -52.6, "PW6B95-D3(BJ)": -45.7, "PBE0-D3(BJ)": -44.6, "r²SCAN-D4": -45.6}, {"member": "Ir(acac)(CO)2 + Al(CH3)3 → Ir(CH3)(CO)2 + Al(acac)(CH3)2 (acac is acetylacetonate, C5H7O2)", "note": "Its own record has doubts.", "ωB97M-V": -15.5, "PW6B95-D3(BJ)": -9.5, "PBE0-D3(BJ)": -8.4, "r²SCAN-D4": -10.7}, {"member": "Ir(acac)(CO)2 + AlCl3 → IrCl(CO)2 + Al(acac)Cl2 (acac is acetylacetonate, C5H7O2)", "note": "Its own record has doubts.", "ωB97M-V": -90.7, "PW6B95-D3(BJ)": -84.3, "PBE0-D3(BJ)": -82.3, "r²SCAN-D4": -80.0}, {"member": "Ir(acac)(CO)2 + AlH(CH3)2 → IrH(CO)2 + Al(acac)(CH3)2 (acac is acetylacetonate, C5H7O2)", "note": "Its own record has doubts.", "ωB97M-V": -133.1, "PW6B95-D3(BJ)": -132.8, "PBE0-D3(BJ)": -129.8, "r²SCAN-D4": -130.8}, {"member": "Ir(acac)(CO)2 + AlI3 → IrI(CO)2 + Al(acac)I2 (acac is acetylacetonate, C5H7O2)", "note": "Its own record has doubts.", "ωB97M-V": -94.4, "PW6B95-D3(BJ)": -86.5, "PBE0-D3(BJ)": -84.8, "r²SCAN-D4": -74.2}, {"member": "Ir(acac)(CO)2 + BCl3 → IrCl(CO)2 + BCl2OC(CH3)(CHC(CH3)(O)) (acac is acetylacetonate, C5H7O2)", "note": "Its own record has doubts.", "ωB97M-V": -12.1, "PW6B95-D3(BJ)": 1.1, "PBE0-D3(BJ)": -1.0, "r²SCAN-D4": 6.3}, {"member": "Ir(acac)(CO)2 + BH3 → IrH(CO)2 + BH2OC(CH3)(CHC(CH3)(O)) (acac is acetylacetonate, C5H7O2)", "note": "Its own record has doubts.", "ωB97M-V": -23.5, "PW6B95-D3(BJ)": -22.5, "PBE0-D3(BJ)": -27.0, "r²SCAN-D4": -24.4}, {"member": "Ir(acac)(CO)2 + CH3SH → Ir(CH3S)(CO)2 + Hacac (acac is acetylacetonate, C5H7O2)", "note": "Its own record has doubts.", "ωB97M-V": 29.9, "PW6B95-D3(BJ)": 28.7, "PBE0-D3(BJ)": 12.9, "r²SCAN-D4": 14.3}, {"member": "Ir(acac)(CO)2 + GeH4 → IrH(CO)2 + GeH3OC(CH3)(CHC(CH3)(O)) (acac is acetylacetonate, C5H7O2)", "ωB97M-V": 127.6, "PW6B95-D3(BJ)": 126.1, "PBE0-D3(BJ)": 129.7, "r²SCAN-D4": 133.3}, {"member": "Ir(acac)(CO)2 + H2O2 → Ir(OOH)(CO)2 + Hacac (acac is acetylacetonate, C5H7O2)", "note": "Its own record has doubts.", "ωB97M-V": 37.7, "PW6B95-D3(BJ)": 42.9, "PBE0-D3(BJ)": 34.5, "r²SCAN-D4": 26.5}, {"member": "Ir(acac)(CO)2 + HBr → IrBr(CO)2 + Hacac (acac is acetylacetonate, C5H7O2)", "ωB97M-V": 55.7, "PW6B95-D3(BJ)": 61.3, "PBE0-D3(BJ)": 52.5, "r²SCAN-D4": 52.6}, {"member": "Ir(acac)(CO)2 + HCOOH → Ir(HCOO)(CO)2 + Hacac (acac is acetylacetonate, C5H7O2)", "note": "Its own record has doubts.", "ωB97M-V": 28.0, "PW6B95-D3(BJ)": 35.6, "PBE0-D3(BJ)": 26.1, "r²SCAN-D4": 19.1}, {"member": "Ir(acac)(CO)2 + HCl → IrCl(CO)2 + Hacac (acac is acetylacetonate, C5H7O2)", "ωB97M-V": 66.8, "PW6B95-D3(BJ)": 72.1, "PBE0-D3(BJ)": 62.7, "r²SCAN-D4": 59.2}, {"member": "Ir(acac)(CO)2 + HI → IrI(CO)2 + Hacac (acac is acetylacetonate, C5H7O2)", "ωB97M-V": 51.6, "PW6B95-D3(BJ)": 55.3, "PBE0-D3(BJ)": 45.3, "r²SCAN-D4": 48.2}, {"member": "Ir(acac)(CO)2 + HN(CH3)2 → Ir(N(CH3)2)(CO)2 + Hacac (acac is acetylacetonate, C5H7O2)", "note": "Its own record has doubts.", "ωB97M-V": 94.1, "PW6B95-D3(BJ)": 95.1, "PBE0-D3(BJ)": 85.5, "r²SCAN-D4": 79.1}, {"member": "Ir(acac)(CO)2 + N2H4 → Ir(NH2NH)(CO)2 + Hacac (acac is acetylacetonate, C5H7O2)", "ωB97M-V": 84.7, "PW6B95-D3(BJ)": 87.2, "PBE0-D3(BJ)": 79.2, "r²SCAN-D4": 74.1}, {"member": "Ir(acac)(CO)2 + PH3 → Ir(PH2)(CO)2 + Hacac (acac is acetylacetonate, C5H7O2)", "ωB97M-V": 64.7, "PW6B95-D3(BJ)": 61.3, "PBE0-D3(BJ)": 42.5, "r²SCAN-D4": 49.5}, {"member": "Ir(acac)(CO)2 + Si2Cl6 → Ir(SiCl3)(CO)2 + SiCl3OC(CH3)(CHC(CH3)(O)) (acac is acetylacetonate, C5H7O2)", "note": "Its own record has doubts.", "ωB97M-V": 107.3, "PW6B95-D3(BJ)": 114.8, "PBE0-D3(BJ)": 133.4, "r²SCAN-D4": 143.2}, {"member": "Ir(acac)(CO)2 + Si2H6 → IrH(CO)2 + CH3C(O)CHC(CH3)OSiH2SiH3 (acac is acetylacetonate, C5H7O2)", "ωB97M-V": 88.5, "PW6B95-D3(BJ)": 93.2, "PBE0-D3(BJ)": 92.0, "r²SCAN-D4": 92.3}, {"member": "Ir(acac)(CO)2 + SiCl4 → IrCl(CO)2 + SiCl3OC(CH3)(CHC(CH3)(O)) (acac is acetylacetonate, C5H7O2)", "ωB97M-V": 83.9, "PW6B95-D3(BJ)": 88.2, "PBE0-D3(BJ)": 92.1, "r²SCAN-D4": 97.4}, {"member": "Ir(acac)(CO)2 + SiH(CH3)3 → IrH(CO)2 + Si(CH3)3(OC(CH3)(CHC(CH3)(O))) (acac is acetylacetonate, C5H7O2)", "ωB97M-V": 93.6, "PW6B95-D3(BJ)": 101.7, "PBE0-D3(BJ)": 100.9, "r²SCAN-D4": 97.9}, {"member": "Ir(acac)(CO)2 + SiH2Cl2 → Ir(SiHCl2)(CO)2 + Hacac (acac is acetylacetonate, C5H7O2)", "note": "Its own record has doubts.", "ωB97M-V": 85.2, "PW6B95-D3(BJ)": 94.9, "PBE0-D3(BJ)": 82.9, "r²SCAN-D4": 85.7}, {"member": "Ir(acac)(CO)2 + SiH2Cl2 → IrCl(CO)2 + SiH2ClOC(CH3)(CHC(CH3)(O)) (acac is acetylacetonate, C5H7O2)", "ωB97M-V": 81.8, "PW6B95-D3(BJ)": 82.9, "PBE0-D3(BJ)": 84.4, "r²SCAN-D4": 88.1}, {"member": "Ir(acac)(CO)2 + SiH2Cl2 → IrH(CO)2 + SiHCl2OC(CH3)(CHC(CH3)(O)) (acac is acetylacetonate, C5H7O2)", "ωB97M-V": 85.8, "PW6B95-D3(BJ)": 86.9, "PBE0-D3(BJ)": 84.1, "r²SCAN-D4": 89.3}, {"member": "Ir(acac)(CO)2 + SiH2I2 → IrI(CO)2 + SiH2IOC(CH3)(CHC(CH3)(O)) (acac is acetylacetonate, C5H7O2)", "ωB97M-V": 65.2, "PW6B95-D3(BJ)": 67.2, "PBE0-D3(BJ)": 67.0, "r²SCAN-D4": 75.3}, {"member": "Ir(acac)(CO)2 + SiH3N(CH3)2 → Ir(N(CH3)2)(CO)2 + SiH3OC(CH3)(CHC(CH3)(O)) (acac is acetylacetonate, C5H7O2)", "note": "Its own record has doubts.", "ωB97M-V": 75.5, "PW6B95-D3(BJ)": 74.4, "PBE0-D3(BJ)": 77.0, "r²SCAN-D4": 71.4}, {"member": "Ir(acac)(CO)2 + SiH4 → Ir(SiH3)(CO)2 + Hacac (acac is acetylacetonate, C5H7O2)", "ωB97M-V": 116.1, "PW6B95-D3(BJ)": 115.2, "PBE0-D3(BJ)": 99.2, "r²SCAN-D4": 100.6}, {"member": "Ir(acac)(CO)2 + SiHCl3 → Ir(SiCl3)(CO)2 + Hacac (acac is acetylacetonate, C5H7O2)", "note": "Its own record has doubts.", "ωB97M-V": 74.3, "PW6B95-D3(BJ)": 85.3, "PBE0-D3(BJ)": 76.9, "r²SCAN-D4": 82.2}, {"member": "Ir(acac)(CO)2 + TiCl4 → IrCl(CO)2 + Ti(acac)Cl3 (acac is acetylacetonate, C5H7O2)", "ωB97M-V": 15.0, "PW6B95-D3(BJ)": 18.2, "PBE0-D3(BJ)": 21.4, "r²SCAN-D4": 23.5}], "agreement": {"margin": 4.0, "all methods": {"on_each_member's_sign": {"agree": 30, "disagree": 1}, "on_each_pair's_order": {"agree": 413, "disagree": 16, "too_close_to_tell": 36}}, "PW6B95-D3(BJ) against ωB97M-V": {"on_each_member's_sign": {"agree": 30, "disagree": 0, "too_close_to_tell": 1}, "on_each_pair's_order": {"agree": 432, "disagree": 0, "too_close_to_tell": 33}, "mean_difference": 4.13, "mean_absolute_difference_as_percent_of_the_mean_size": 6.8, "mean_absolute_difference_in_changes_between_members_as_percent_of_their_mean_size": 6.4}, "PBE0-D3(BJ) against ωB97M-V": {"on_each_member's_sign": {"agree": 30, "disagree": 0, "too_close_to_tell": 1}, "on_each_pair's_order": {"agree": 427, "disagree": 6, "too_close_to_tell": 32}, "mean_difference": 0.706, "mean_absolute_difference_as_percent_of_the_mean_size": 10.2, "mean_absolute_difference_in_changes_between_members_as_percent_of_their_mean_size": 14.1}, "r²SCAN-D4 against ωB97M-V": {"on_each_member's_sign": {"agree": 30, "disagree": 1}, "on_each_pair's_order": {"agree": 417, "disagree": 11, "too_close_to_tell": 37}, "mean_difference": 1.77, "mean_absolute_difference_as_percent_of_the_mean_size": 13.4, "mean_absolute_difference_in_changes_between_members_as_percent_of_their_mean_size": 18.2}}}]}